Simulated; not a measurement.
{"series": "Competing phases: a (hkl) superlattice of anatase TiO₂ and SnO₂, with 3 and 1 planes of cations in turn, stress-free", "what_changes": "the layers' plane", "about": "These values are gathered from the members' own records, and the series may have further members that aren't given here. A pair of members is compared in the methods that have both. The methods disagree on it if two put it in opposite orders, each by more than any stated margin, and it's otherwise too close to tell if one is within that margin. Signs are counted likewise. A percentage is null where the mean size is within the margin. Agreement between methods doesn't show that they're right.", "quantities": [{"quantity": "its energy over the compounds into which it could split, in meV per formula unit", "methods_and_checks": ["DFT in VASP at 0 K, in small ordered cells, from structures that the learned potential PET-MAD proposed. Each functional has its own relaxations, but for HSE06, which is on the r²SCAN+rVV10 structures. For such cells it has no check against measurements."], "members": [{"member": "(001)", "r²SCAN+rVV10": 141.3, "PBEsol": 117.4, "LDA": 133.0, "HSE06": 116.0}, {"member": "(100)", "r²SCAN+rVV10": 140.4, "PBEsol": 120.6, "LDA": 137.6, "HSE06": 114.0}], "agreement": {"margin": 1.5, "all methods": {"on_each_member's_sign": {"agree": 2, "disagree": 0}, "on_each_pair's_order": {"agree": 0, "disagree": 1}}, "PBEsol against r²SCAN+rVV10": {"on_each_member's_sign": {"agree": 2, "disagree": 0}, "on_each_pair's_order": {"agree": 0, "disagree": 0, "too_close_to_tell": 1}, "mean_difference": -21.9, "mean_absolute_difference_as_percent_of_the_mean_size": 15.5, "mean_absolute_difference_in_changes_between_members_as_percent_of_their_mean_size": null}, "LDA against r²SCAN+rVV10": {"on_each_member's_sign": {"agree": 2, "disagree": 0}, "on_each_pair's_order": {"agree": 0, "disagree": 0, "too_close_to_tell": 1}, "mean_difference": -5.55, "mean_absolute_difference_as_percent_of_the_mean_size": 3.9, "mean_absolute_difference_in_changes_between_members_as_percent_of_their_mean_size": null}, "HSE06 against r²SCAN+rVV10": {"on_each_member's_sign": {"agree": 2, "disagree": 0}, "on_each_pair's_order": {"agree": 0, "disagree": 0, "too_close_to_tell": 1}, "mean_difference": -25.9, "mean_absolute_difference_as_percent_of_the_mean_size": 18.4, "mean_absolute_difference_in_changes_between_members_as_percent_of_their_mean_size": null}}}]}